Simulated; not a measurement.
{"series": "Pairs of Hf on a site of Al with a defect on a site of Al in α-Al2O3, at the charge -2", "what_changes": "the partner", "about": "These values are gathered from the members' own records, and the series may have further members that aren't given here. A pair of members is compared in the methods that have both. The methods disagree on it if two put it in opposite orders, each by more than any stated margin, and it's otherwise too close to tell if one is within that margin. Signs are counted likewise. A percentage is null where the mean size is within the margin. Agreement between methods doesn't show that they're right.", "quantities": [{"quantity": "the relaxation volume with the Fermi level tied to the valence band's edge, in Å³", "methods_and_checks": ["Plane-wave PAW DFT, from supercells' stresses, with each method on its own lattice. Against measurements, and as a share of their mean size, HSE06 missed the volumes of 12 dopants in Si, Ge, GaAs and diamond by 20% on average, the pressure shifts of 16 levels in Si, Ge, GaAs and InP by 19%, and the traceless dipoles of 6 defects in Si and diamond by 26%, with every clear sign right. Most of those levels' shifts are largely the band's own. No other host was checked, and so no oxide or nitride."], "members": [{"member": "Ge on a site of Al", "HSE06": 28.6, "DD-r²SCAN": 28.0, "r²SCAN": 28.4}, {"member": "Si on a site of Al", "HSE06": 26.4, "DD-r²SCAN": 25.8, "r²SCAN": 26.3}, {"member": "a vacancy of Al", "HSE06": 14.1, "DD-r²SCAN": 13.7, "r²SCAN": 13.6}], "agreement": {"margin": 0.7, "all methods": {"on_each_member's_sign": {"agree": 3, "disagree": 0}, "on_each_pair's_order": {"agree": 3, "disagree": 0}}, "DD-r²SCAN against HSE06": {"on_each_member's_sign": {"agree": 3, "disagree": 0}, "on_each_pair's_order": {"agree": 3, "disagree": 0}, "mean_difference": -0.533, "mean_absolute_difference_as_percent_of_the_mean_size": 2.3, "mean_absolute_difference_in_changes_between_members_as_percent_of_their_mean_size": 1.4}, "r²SCAN against HSE06": {"on_each_member's_sign": {"agree": 3, "disagree": 0}, "on_each_pair's_order": {"agree": 3, "disagree": 0}, "mean_difference": -0.267, "mean_absolute_difference_as_percent_of_the_mean_size": 1.2, "mean_absolute_difference_in_changes_between_members_as_percent_of_their_mean_size": 2.8}}}]}